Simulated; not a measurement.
{"formula": "Fr4Ag3F10", "space_group": "I4/mmm", "property": "Bader charges", "method": {"name": "r²SCAN, with Bader's analysis of the density", "program": "our DFT code", "known_error": "In our tests on over 100 crystals, our DFT code's and VASP's mean charges of an element differed by 0.01 e in the median, and by about 0.3 e at most, in perchlorates, where our DFT code's match a calculation with all the electrons."}, "notes": ["Sites are numbered by element in the order of the structure's list, and are given only where an element's atoms differ by 0.05 e or more.", "A Bader charge is not an oxidation state: in a salt it's usually smaller, and in an alloy it also counts how the atoms share the space.", "Our own script averages the atoms' charges, and gives any maximum of the density on a bond between two like atoms of a non-metal or metalloid to those atoms.", "Electrons between the atoms, as in an electride, count as an atom's unless the density has a maximum there.", "The values leave out spin–orbit coupling.", "The remaining notes are on the crystal's structure and ground state.", "Rough estimates, from structures that learned potentials relaxed, put some other structures of this formula higher, and DFT didn't calculate them.", "Nearly all the compounds of Fr from which the hull is built are copies of like elements' compounds, so a missing competing phase is likelier than usual.", "Without a U, r²SCAN can turn an insulating oxide or halide with moments into a metal.", "r²SCAN can give a metal moments that are too large, or that the real one lacks, and can choose the wrong order."], "caution": "The crystal's structure or ground state is in some doubt; see the notes after the results.", "structure": {"cell": {"a": 4.507, "c": 32.547}, "sites": [["Fr", "4e", 0, 0, 0.298], ["Fr", "4e", 0, 0, 0.4325], ["Ag", "2a", 0, 0, 0], ["Ag", "4e", 0, 0, 0.1355], ["F", "4c", 0, 0.5, 0], ["F", "4e", 0, 0, 0.0699], ["F", "4e", 0, 0, 0.201], ["F", "8g", 0, 0.5, 0.1367]], "relaxed_in": "r²SCAN", "starting_structure": "a guess, made by putting other elements into another crystal's structure, with its cell estimated from like compounds, by learned potentials and a fit to DFT's volumes"}, "values": {"mean_charges_e": {"Fr": 0.94, "Ag": 1.2, "F": -0.74}, "charges_of_unlike_sites_e": {"Ag1": 1.15, "Ag2": 1.23, "F1": -0.73, "F2": -0.71, "F3": -0.77, "F4": -0.74}, "mean_basin_volumes_Å3": {"Fr": 36.1, "Ag": 14.6, "F": 14.2}}, "ground_state": {"method": "r²SCAN", "program": "our DFT code", "energy_above_hull_meV_per_atom": 17, "magnetic_order": "ferromagnetic", "kind_of_order_is_decided_in_this_method": false}, "notes_on_the_results": {"notes": ["The remaining notes are on the crystal's structure and ground state.", "The magnetic order is undecided, since the lowest states are too close to rank with confidence."]}, "run_times": {"this_property": ["Our DFT code, r²SCAN single point with Bader charges (17 atoms, 256 k-points, spin-polarised): 81 s on 16 vCPUs (Intel Xeon)."]}}